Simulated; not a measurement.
{"reaction": "BCl2CH2CH3 + Zn(C2H5)2 → BCl(CH2CH3)2 + Zn(C2H5)Cl", "what": "Exchange of ligands in the gas: Cl on B changes places with C2H5 on the Zn of Zn(C2H5)2.", "about": "One reaction of two uncharged molecules in the gas. The first is a precursor for atomic layer or chemical vapour deposition, a fragment of one or the product of its earlier exchanges, and the other a co-reactant, etchant, by-product or radical that it may meet. Such reactions run where doses overlap, and are only analogues of those on a surface. The reaction was listed by rule, so the same pair may react faster in another way, and its molecules may never have been made. Each is taken as a monomer, though some, such as BH3 and many of Al's, dimerise. Formulas show which atoms are joined, and no multiple bonds.", "method": {"program": "PySCF 2.15.1, in Gaussian basis sets with density fitting. Elements beyond Kr have scalar-relativistic core potentials, and lighter ones no relativity.", "search": "The learned potential OrbMol-v2 searched each molecule's shapes, conformers and spins. It sought the path from random guesses with the bonds half made, and by drawing the free molecules together, and followed each saddle down on both sides. Isomers of one complex are taken to interconvert freely.", "structures": "The lowest few forms of each molecule and the lowest path's saddles were relaxed in ωB97X-D3(BJ), in def2-TZVP with def2-SVP on C and H. So were that path's intermediates, and the reactants' complex and the deepest one where the potential binds them by over 34 kJ/mol, in one whole spin. That functional also gave the harmonic vibrations (by finite differences), the dipoles, the Mayer bond orders and the Hirshfeld charges, whose free atoms are spherical, spin-restricted Hartree–Fock ones.", "energies": "Single points on those structures in def2-TZVPD, with no counterpoise correction. ωB97M-V is the main method, and each molecule has the spin that is lowest in it. Open shells are unrestricted, and so is a singlet saddle, pair's complex or molecule with a partly filled d shell, where ωB97X-D3(BJ) finds that lower. Those states were tested for stability only in that functional, from which the others start. The d⁰ molecules of Cr, Ru and Os were tested too, unless a doubt says otherwise, but are taken as open shells only where all four functionals prefer that by 8 kJ/mol or more, since exact exchange favours it. Other singlet molecules are restricted and untested. r²SCAN has no exact exchange, and usually puts barriers too low. Spin–orbit coupling is left out, but for the levels of free O, OH and halogen atoms, which are from separate first-order PBE0 runs in our DFT code.", "CCSD(T)": "On restricted Hartree–Fock orbitals with a frozen core, in def2-TZVPP, plus MP2's change on going to def2-QZVPP. It isn't extrapolated to a complete basis. Transition metals' outer s and p shells, and the d shells of Ga to Br and In to I, are correlated in these valence bases with no counterpoise correction, which overbinds their saddles and complexes (by up to 26 kJ/mol, or 39%, in a few tests in MP2).", "thermal_terms": "Ideal gases at 1 bar, of rigid rotors with unscaled harmonic vibrations, each in one conformer. The entropy of modes under about 100 cm⁻¹ is damped by Grimme's formula. All the methods share these terms.", "rates": "Transition-state theory from the free reactants over each saddle, with Eckart's tunnelling. That is in series with their meeting, as hard spheres 5 Å across, and with the products' parting, by detailed balance with such a meeting (or for a single product, with its falling apart at kT/h). They're forward rates, in the limit of high pressure, with any complex in a steady state. An error of 10 kJ/mol changes one eightfold at 300 °C. The shared entropies' error can be tenfold too, and isn't in the spread."}, "known_errors": ["Against measurements on small molecules, ωB97M-V missed three of our five marks. Its reaction enthalpies are off by 7 kJ/mol on average (8%) in 27 cases with no transition metal, which passed, and by 20 (24%) in 14 with one, which missed. Its 16 rates of abstraction are off threefold on average, which passed. Its 12 other rates are off twentyfold, and their changes between like cases by 106%, which missed. The worst are its only two of transition metals: Ti(NMe2)4 with NH3 is ten million times too slow, for no known reason, and Fe(CO)4 with H2, which changes spin, 20,000 times too fast. Its 20 activation energies are off by 7 kJ/mol (42%), which missed. In that order CCSD(T), which lacks that Ti case, is off by 6%, 16%, elevenfold, eightfold and 21%. Four more cases have no calculated rate. Nearly all the rates are of silanes and germanes, and none is of Mo, W, Ru, Rh or Ir, nor of an exchange between centres, a silylation, an addition to an oxo or a transfer of O.", "In 47 random cases with a rate, most of them small, a separate search from other random starts gave one over ten times higher in 1 (2%), by 300,000 times, and over ten times lower in 2.", "DFT refines only the potential's lowest saddle for a stage, unless that fails. "], "molecules": {"BCl2CH2CH3": {"spin": "singlet", "reacting_bonds": ["B–Cl 1.75 Å, order 1.31"], "charges_e": ["B +0.18"], "dipole_D": 1.57, "symmetry_number": 1}, "Zn(C2H5)2": {"spin": "singlet", "reacting_bonds": ["Zn–C 1.96 Å, order 0.97"], "charges_e": ["Zn +0.48"], "dipole_D": 0.13, "symmetry_number": 2}, "BCl(CH2CH3)2": {"spin": "singlet", "reacting_bonds": ["B–C 1.57 Å, order 1.14"], "charges_e": ["B +0.19"], "dipole_D": 1.67, "symmetry_number": 1}, "Zn(C2H5)Cl": {"spin": "singlet", "reacting_bonds": ["Zn–Cl 2.11 Å, order 1.02"], "charges_e": ["Zn +0.50"], "dipole_D": 2.61, "symmetry_number": 1}}, "reaction_enthalpy_at_298_K_kJ_mol": {"ωB97M-V": -94.8, "PW6B95-D3(BJ)": -94.2, "PBE0-D3(BJ)": -93.5, "r²SCAN-D4": -92.3, "CCSD(T)": -89.9, "range": "4.9 kJ/mol, 5% of their mean size", "signs": "agree"}, "of_which_zero_point_kJ_mol": 3.4, "reaction_entropy_at_298_K_J_mol_K": -10.6, "ωB97M-V_reaction_free_energy_at_1_bar_kJ_mol": {"100 °C": -91.0, "200 °C": -90.0, "300 °C": -89.0, "400 °C": -88.0}, "paths": [{"whole_spin": "singlet", "tries": 208, "path": "The lowest found. A lower one may exist.", "stages": [{"saddle_between": "the reactants' complex and the products' complex, by descents on the potential, whose saddle is like this one", "imaginary_mode_cm-1": "260i", "enthalpy_over_the_free_reactants_at_298_K_kJ_mol": {"ωB97M-V": 6.0, "PW6B95-D3(BJ)": 3.8, "PBE0-D3(BJ)": 4.0, "r²SCAN-D4": 1.7, "range": "4.3 kJ/mol, of values near zero", "signs": "too near zero to tell"}, "of_which_zero_point_kJ_mol": 3.7, "entropy_at_298_K_J_mol_K": -195.4, "parting": ["B–Cl 1.81 Å, order 1.14", "Zn–C 2.01 Å, order 0.80"], "forming": ["B–C 2.44 Å, order 0.20", "Zn–Cl 2.74 Å, order 0.15"], "other_bonds_between_the_two": ["Cl–Zn 2.77 Å, order 0.15"], "charge_on_the_first_reactants_atoms_e": -0.03, "structure_Å": "C 0.00 0.00 0.00; H -0.20 0.98 -0.46; H -0.20 0.10 1.08; H 1.07 -0.21 -0.12; C -0.85 -1.11 -0.63; H -0.60 -1.25 -1.69; H -0.60 -2.08 -0.15; B -2.41 -1.01 -0.47; Cl -3.12 -0.22 0.98; Cl -3.38 -2.39 -1.11; Zn -4.53 0.09 -1.39; C -6.44 -0.04 -1.02; H -6.99 -0.10 -1.98; H -6.76 0.91 -0.56; C -6.82 -1.22 -0.12; H -6.56 -2.19 -0.59; H -6.29 -1.18 0.84; H -7.90 -1.25 0.10; C -2.78 0.68 -2.20; H -1.86 0.89 -1.65; H -3.18 1.70 -2.37; C -2.49 0.01 -3.55; H -2.14 -1.03 -3.42; H -1.72 0.55 -4.13; H -3.39 -0.04 -4.18"}], "lowest_complexes_found": [{"what": "the products' complex", "enthalpy_over_the_free_reactants_at_298_K_kJ_mol": {"ωB97M-V": -130.8, "PW6B95-D3(BJ)": -132.5, "PBE0-D3(BJ)": -132.5, "r²SCAN-D4": -130.6, "range": "1.9 kJ/mol, 1% of their mean size", "signs": "agree"}, "entropy_at_298_K_J_mol_K": -190.3, "parting": ["B–Cl 2.01 Å, order 0.68", "Zn–C 3.42 Å, order 0.00"], "forming": ["B–C 1.59 Å, order 1.16", "Zn–Cl 2.32 Å, order 0.58"], "other_bonds_between_the_two": ["Cl–Zn 2.34 Å, order 0.55"], "charge_on_the_first_reactants_atoms_e": -0.19}]}], "rates": {"°C": [100, 200, 300, 400], "log10_rate_constant_cm3_per_molecule_and_s": {"ωB97M-V": [-17.5, -17.2, -16.9, -16.7], "PW6B95-D3(BJ)": [-17.2, -16.9, -16.7, -16.5], "PBE0-D3(BJ)": [-17.2, -16.9, -16.7, -16.5], "r²SCAN-D4": [-16.9, -16.7, -16.5, -16.4], "range": [0.6, 0.5, 0.4, 0.3]}, "ωB97M-V_log10_chance_per_collision": [-7.9, -7.7, -7.5, -7.3], "ωB97M-V_limited_at_300_°C_by": "a saddle", "ωB97M-V_tunnelling_factor_at_the_highest_saddle": [1.0, 1.0, 1.0, 1.0]}, "run_times": ["search over shapes, conformers and spins, with the learned potential OrbMol-v2, 4 runs (9 to 16 atoms): 19 to 49 s each on 4 vCPUs (AMD EPYC, Intel Xeon).", "ωB97X-D3(BJ) relaxations and vibrations, and single points in four functionals, in PySCF, 3 runs (10 to 16 atoms): 192 to 493 s each on 8 vCPUs (AMD EPYC, Intel Xeon).", "ωB97X-D3(BJ) relaxations and vibrations, and single points in four functionals, in PySCF (9 atoms): 205 s on 4 vCPUs (AMD EPYC).", "search for a reaction's path, with the learned potential OrbMol-v2, 2 runs (25 atoms): 1,251 to 1,473 s each on 16 vCPUs (AMD EPYC).", "ωB97X-D3(BJ) saddle search and vibrations, and single points in four functionals, in PySCF (25 atoms): 1,340 s on 16 vCPUs (AMD EPYC).", "ωB97X-D3(BJ) relaxation of a complex, its vibrations, and single points in four functionals, in PySCF (25 atoms): 1,873 s on 16 vCPUs (AMD EPYC).", "CCSD(T) in a triple-zeta basis, and MP2 in that and a quadruple-zeta one, in PySCF, 2 runs (9 to 10 atoms): 321 to 350 s each on 8 vCPUs (AMD EPYC).", "CCSD(T) in a triple-zeta basis, and MP2 in that and a quadruple-zeta one, in PySCF, 2 runs (15 to 16 atoms): 1,190 to 1,568 s each on 16 vCPUs (AMD EPYC)."]}